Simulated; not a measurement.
{"series": "Wet etching by F⁻, with 3 further water molecules: Ge(OH)₃ bound to a bridge or a halogen", "what_changes": "the group that leaves", "about": "These values are gathered from the members' own records, and the series may have further members that aren't given here. A pair of members is compared in the methods that have both. The methods disagree on it if two put it in opposite orders, each by more than any stated margin, and it's otherwise too close to tell if one is within that margin. Signs are counted likewise. A percentage is null where the mean size is within the margin. Agreement between methods doesn't show that they're right.", "quantities": [{"quantity": "the free-energy barrier at 25 °C, in kJ/mol, as the largest rise from the separate reactants, their complex or an intermediate", "methods_and_checks": ["Each cluster is a free molecule, whose name gives the bond that breaks after a dash, or as atoms 1 and 2 of its SMILES, and one step's rate isn't a film's etch rate. The functionals' values are def2-TZVPD single points by PySCF 2.15.1, in SMD water unless another continuum is named, on B3LYP-D4's structures, which a learned potential proposed, and with B3LYP-D4's vibrations. Any CCSD(T) is Psi4 1.11's DLPNO, with MP2's correction to the basis limit and ωB97M-V's solvation. The separate reactants are the cluster alone, and the etchant with its waters, each at 1 mol/L but for water, which is pure. Every method's barrier is along the path whose top is the lowest found by ωB97M-V, though it may start from a minimum beside that path, and every method's highest free energy is on that same path, which needn't be the lowest by the other methods. These calculations missed their check against measurements. ωB97M-V's barriers are 13 kJ/mol (17%) off on average for molecules in water, and order 49 of 53 clearly different pairs rightly, but its differences are about as far off as the measured ones are large. Against films' etch rates it's 27 kJ/mol (30%) off for Si, Ge and their compounds, and 44 (54%) too low for metals' oxides. It orders only 24 of 35 clear pairs of films rightly, and wrongly makes nitride faster than silica in dilute HF, and Ge slower than Si in H₂O₂."], "members": [{"member": "Ge(OH)₃–OH", "note": "Associative.", "ωB97M-V": 70.7, "PBE0-D3(BJ)": 65.2, "r²SCAN-D4": 54.3, "LC-ωPBE-D3(BJ)": 78.4, "CCSD(T)": 77.6, "ωB97M-V in C-PCM": 58.0}, {"member": "Ge(OH)₃–OGe(OH)₃", "note": "Associative.", "ωB97M-V": 59.9, "PBE0-D3(BJ)": 53.5, "r²SCAN-D4": 53.1, "LC-ωPBE-D3(BJ)": 62.1, "ωB97M-V in C-PCM": 62.3}, {"member": "Ge(OH)₃–OSi(OH)₃", "note": "Associative.", "ωB97M-V": 64.3, "PBE0-D3(BJ)": 57.4, "r²SCAN-D4": 55.7, "LC-ωPBE-D3(BJ)": 62.0, "ωB97M-V in C-PCM": 65.5}, {"member": "Ge(OH)₃–OGeH₃", "note": "Associative.", "ωB97M-V": 73.2, "PBE0-D3(BJ)": 71.5, "r²SCAN-D4": 59.9, "LC-ωPBE-D3(BJ)": 80.0, "ωB97M-V in C-PCM": 62.2}, {"member": "Ge(OH)₃–NHGeH₃", "note": "Associative.", "ωB97M-V": 48.6, "PBE0-D3(BJ)": 44.8, "r²SCAN-D4": 32.3, "LC-ωPBE-D3(BJ)": 54.8, "ωB97M-V in C-PCM": 44.3}, {"member": "Ge(OH)₃–SGeH₃", "note": "Associative.", "ωB97M-V": 46.9, "PBE0-D3(BJ)": 44.5, "r²SCAN-D4": 37.7, "LC-ωPBE-D3(BJ)": 57.4, "ωB97M-V in C-PCM": 26.2}, {"member": "Ge(OH)₃–F", "note": "Associative.", "ωB97M-V": 37.0, "PBE0-D3(BJ)": 30.0, "r²SCAN-D4": 31.0, "LC-ωPBE-D3(BJ)": 34.4, "CCSD(T)": 30.7, "ωB97M-V in C-PCM": 33.9}, {"member": "Ge(OH)₃–Cl", "note": "Associative.", "ωB97M-V": 21.6, "PBE0-D3(BJ)": 23.9, "r²SCAN-D4": 14.1, "LC-ωPBE-D3(BJ)": 30.6, "CCSD(T)": 28.7, "ωB97M-V in C-PCM": 9.3}], "agreement": {"margin": 4.0, "all methods": {"on_each_member's_sign": {"agree": 8, "disagree": 0}, "on_each_pair's_order": {"agree": 18, "disagree": 4, "too_close_to_tell": 6}}, "PBE0-D3(BJ) against ωB97M-V": {"on_each_member's_sign": {"agree": 8, "disagree": 0}, "on_each_pair's_order": {"agree": 25, "disagree": 0, "too_close_to_tell": 3}, "mean_difference": -3.93, "mean_absolute_difference_as_percent_of_the_mean_size": 8.5, "mean_absolute_difference_in_changes_between_members_as_percent_of_their_mean_size": 17.7}, "r²SCAN-D4 against ωB97M-V": {"on_each_member's_sign": {"agree": 8, "disagree": 0}, "on_each_pair's_order": {"agree": 22, "disagree": 0, "too_close_to_tell": 6}, "mean_difference": -10.5, "mean_absolute_difference_as_percent_of_the_mean_size": 19.9, "mean_absolute_difference_in_changes_between_members_as_percent_of_their_mean_size": 23.3}, "LC-ωPBE-D3(BJ) against ωB97M-V": {"on_each_member's_sign": {"agree": 8, "disagree": 0}, "on_each_pair's_order": {"agree": 24, "disagree": 0, "too_close_to_tell": 4}, "mean_difference": 4.69, "mean_absolute_difference_as_percent_of_the_mean_size": 11.2, "mean_absolute_difference_in_changes_between_members_as_percent_of_their_mean_size": 27.9}, "ωB97M-V in C-PCM against ωB97M-V": {"on_each_member's_sign": {"agree": 8, "disagree": 0}, "on_each_pair's_order": {"agree": 20, "disagree": 3, "too_close_to_tell": 5}, "mean_difference": -7.56, "mean_absolute_difference_as_percent_of_the_mean_size": 16.0, "mean_absolute_difference_in_changes_between_members_as_percent_of_their_mean_size": 44.8}, "CCSD(T) against ωB97M-V": {"on_each_member's_sign": {"agree": 3, "disagree": 0}, "on_each_pair's_order": {"agree": 2, "disagree": 0, "too_close_to_tell": 1}, "mean_difference": 2.57, "mean_absolute_difference_as_percent_of_the_mean_size": 15.7, "mean_absolute_difference_in_changes_between_members_as_percent_of_their_mean_size": 27.3}}}, {"quantity": "the path's highest free energy above the separate reactants at 25 °C, in kJ/mol", "methods_and_checks": ["Each cluster is a free molecule, whose name gives the bond that breaks after a dash, or as atoms 1 and 2 of its SMILES, and one step's rate isn't a film's etch rate. The functionals' values are def2-TZVPD single points by PySCF 2.15.1, in SMD water unless another continuum is named, on B3LYP-D4's structures, which a learned potential proposed, and with B3LYP-D4's vibrations. Any CCSD(T) is Psi4 1.11's DLPNO, with MP2's correction to the basis limit and ωB97M-V's solvation. The separate reactants are the cluster alone, and the etchant with its waters, each at 1 mol/L but for water, which is pure. Every method's barrier is along the path whose top is the lowest found by ωB97M-V, though it may start from a minimum beside that path, and every method's highest free energy is on that same path, which needn't be the lowest by the other methods. These calculations missed their check against measurements. ωB97M-V's barriers are 13 kJ/mol (17%) off on average for molecules in water, and order 49 of 53 clearly different pairs rightly, but its differences are about as far off as the measured ones are large. Against films' etch rates it's 27 kJ/mol (30%) off for Si, Ge and their compounds, and 44 (54%) too low for metals' oxides. It orders only 24 of 35 clear pairs of films rightly, and wrongly makes nitride faster than silica in dilute HF, and Ge slower than Si in H₂O₂."], "members": [{"member": "Ge(OH)₃–OH", "ωB97M-V": 70.7, "PBE0-D3(BJ)": 65.2, "r²SCAN-D4": 54.3, "LC-ωPBE-D3(BJ)": 78.4, "CCSD(T)": 77.6, "ωB97M-V in C-PCM": 53.1}, {"member": "Ge(OH)₃–OGe(OH)₃", "ωB97M-V": 50.2, "PBE0-D3(BJ)": 47.2, "r²SCAN-D4": 34.4, "LC-ωPBE-D3(BJ)": 62.1, "ωB97M-V in C-PCM": 33.3}, {"member": "Ge(OH)₃–OSi(OH)₃", "ωB97M-V": 51.4, "PBE0-D3(BJ)": 45.5, "r²SCAN-D4": 34.9, "LC-ωPBE-D3(BJ)": 59.4, "ωB97M-V in C-PCM": 37.7}, {"member": "Ge(OH)₃–OGeH₃", "ωB97M-V": 73.2, "PBE0-D3(BJ)": 71.5, "r²SCAN-D4": 59.9, "LC-ωPBE-D3(BJ)": 80.0, "ωB97M-V in C-PCM": 62.2}, {"member": "Ge(OH)₃–NHGeH₃", "ωB97M-V": 48.6, "PBE0-D3(BJ)": 44.8, "r²SCAN-D4": 32.3, "LC-ωPBE-D3(BJ)": 54.8, "ωB97M-V in C-PCM": 44.3}, {"member": "Ge(OH)₃–SGeH₃", "ωB97M-V": 46.9, "PBE0-D3(BJ)": 44.5, "r²SCAN-D4": 37.7, "LC-ωPBE-D3(BJ)": 57.4, "ωB97M-V in C-PCM": 26.2}, {"member": "Ge(OH)₃–F", "ωB97M-V": 20.9, "PBE0-D3(BJ)": 19.9, "LC-ωPBE-D3(BJ)": 28.1, "CCSD(T)": 25.7, "ωB97M-V in C-PCM": 5.7}, {"member": "Ge(OH)₃–Cl", "ωB97M-V": 21.6, "PBE0-D3(BJ)": 23.9, "r²SCAN-D4": 14.1, "LC-ωPBE-D3(BJ)": 30.6, "CCSD(T)": 28.7, "ωB97M-V in C-PCM": 7.6}]}]}